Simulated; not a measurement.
{"material": "amorphous Ge₂₇Se₄₄.₅Te₂₈.₅", "family": "chalcogenide glasses", "design": {"Ge": 27, "As": 0, "Sb": 0, "Si": 0, "Ga": 0, "chalcogens": {"Se": 61, "Te": 39}}, "nominal_atomic_percent": {"Ge": 27, "Se": 44.53, "Te": 28.47}, "method": "One small cell of this glass, which a learned potential quenched from the melt. r²SCAN-D3 in the DFT code relaxed the atoms without spin, in a cell whose volume the potential had set, and HSE06 was run on the result. A gap lies between a cell's highest filled and lowest empty levels at Γ. The gap without tail states leaves about four orbitals per hundred atoms out of each band. The formation energy is from the elements' crystals, with no correction. The quench is many orders of magnitude faster than any real melt's, and the glass has no hydrogen or pores, so a deposited film may be denser or lighter. This composition may crystallise or unmix when it is really melted. In tests r²SCAN-D3 lowered the potential's resting cells by 20 to 75 meV/atom, so the potential's structures are approximate.", "check_against_measurements": "None of these values has been checked against measurements.", "atoms_in_the_cell": {"Ge": 22, "Se": 36, "Te": 23}, "shows_crystalline_order": false, "formation_energy_ev_per_atom": -0.092, "r2scan_gap_ev": 0.156, "r2scan_gap_without_tail_states_ev": 1.352, "hse06_gap_ev": 0.221, "hse06_gap_without_tail_states_ev": 1.782, "relaxation": {"converged": true, "steps": 15, "energy_change_ev": -2.0, "largest_force_left_ev_per_angstrom": 0.035}, "structure_from_the_learned_potential": {"cubic_cell_side_angstrom": 13.971, "positions_angstrom": {"Ge": [[6.243, 12.848, 2.008], [10.267, 2.612, 5.068], [11.903, 5.617, 4.352], [3.436, 6.586, 11.866], [7.386, 1.402, 13.419], [11.429, 5.661, 10.429], [9.969, 7.75, 2.077], [4.927, 10.665, 6.106], [0.77, 0.431, 9.256], [5.882, 5.194, 6.96], [7.02, 2.235, 6.84], [4.54, 0.186, 5.11], [10.627, 1.881, 1.201], [10.965, 9.066, 5.335], [0.208, 6.985, 10.511], [2.791, 0.549, 1.403], [11.917, 10.755, 8.142], [13.507, 0.688, 1.039], [4.448, 3.618, 12.485], [1.64, 11.541, 8.444], [12.06, 7.907, 13.038], [3.972, 3.824, 4.865]], "Se": [[6.696, 7.396, 7.014], [12.772, 6.497, 8.655], [12.411, 0.716, 8.87], [13.239, 5.359, 12.043], [11.472, 11.268, 4.533], [12.75, 2.922, 1.355], [11.471, 11.298, 10.447], [6.83, 0.854, 11.189], [9.074, 8.172, 4.232], [12.888, 7.702, 5.001], [2.458, 4.791, 13.091], [6.162, 0.745, 3.484], [8.003, 13.309, 0.468], [6.474, 3.811, 4.948], [2.776, 1.788, 4.826], [11.402, 13.654, 0.638], [3.514, 12.013, 4.74], [1.179, 12.484, 10.596], [13.688, 9.07, 11.533], [10.279, 9.124, 7.593], [7.172, 10.961, 3.15], [1.727, 2.478, 9.916], [9.139, 1.218, 6.667], [9.307, 2.849, 13.432], [6.933, 3.859, 8.592], [0.14, 9.827, 7.735], [3.523, 4.974, 6.891], [11.593, 12.535, 6.564], [10.142, 4.887, 5.781], [9.125, 2.276, 3.005], [11.273, 5.741, 2.03], [1.25, 0.671, 13.402], [2.414, 6.76, 9.733], [5.41, 0.533, 7.305], [1.55, 13.558, 7.183], [3.578, 5.006, 2.841]], "Te": [[4.109, 1.648, 10.817], [11.394, 9.648, 1.085], [0.775, 13.421, 2.911], [5.83, 5.609, 11.537], [7.683, 9.936, 13.78], [7.757, 7.35, 0.745], [1.669, 6.518, 3.653], [4.069, 10.584, 8.57], [12.646, 1.599, 5.171], [9.365, 12.789, 10.452], [7.545, 11.13, 9.253], [6.55, 9.448, 11.299], [2.634, 9.06, 3.005], [13.922, 4.014, 4.817], [1.328, 9.038, 0.533], [4.984, 8.202, 5.234], [4.113, 12.275, 0.684], [5.472, 2.681, 0.708], [3.675, 8.905, 13.026], [10.112, 3.528, 9.866], [9.942, 7.527, 11.408], [7.357, 11.529, 5.663], [11.921, 1.845, 11.086]]}}, "structure_relaxed_by_dft": {"cubic_cell_side_angstrom": 13.971, "positions_angstrom": {"Ge": [[6.414, 12.746, 2.115], [10.147, 2.606, 5.043], [11.847, 5.549, 4.375], [3.548, 6.494, 12.251], [7.385, 1.352, 13.382], [11.604, 5.668, 10.377], [10.119, 7.835, 2.076], [4.858, 10.726, 6.043], [0.779, 0.571, 9.313], [5.606, 5.412, 6.932], [6.822, 2.441, 6.79], [4.528, 0.334, 4.938], [10.669, 1.995, 1.172], [11.048, 9.024, 5.332], [0.363, 6.909, 10.653], [2.722, 13.891, 1.228], [12.078, 10.774, 8.166], [13.557, 0.713, 1.046], [4.506, 3.462, 12.439], [1.715, 11.725, 8.369], [12.155, 7.579, 13.257], [3.902, 3.95, 4.664]], "Se": [[6.364, 7.581, 6.791], [13.059, 6.626, 8.698], [12.477, 0.832, 8.743], [13.399, 5.049, 11.859], [11.918, 11.125, 4.613], [12.834, 2.976, 1.133], [11.562, 11.348, 10.415], [6.911, 1.174, 11.131], [9.164, 8.157, 4.225], [12.899, 7.531, 5.11], [2.515, 4.561, 13.185], [6.431, 0.652, 3.574], [8.125, 13.325, 0.529], [6.366, 4.011, 4.921], [2.854, 1.886, 4.125], [11.376, 13.71, 0.828], [3.528, 12.169, 4.652], [1.286, 12.545, 10.551], [13.801, 8.913, 11.855], [10.477, 9.07, 7.601], [7.346, 10.857, 3.259], [1.605, 2.533, 10.202], [8.854, 1.265, 6.551], [9.318, 2.825, 13.37], [6.727, 4.072, 8.535], [0.302, 9.881, 7.808], [3.277, 4.931, 6.727], [11.526, 12.451, 6.545], [10.091, 4.851, 5.815], [9.144, 2.614, 2.886], [11.35, 5.769, 2.042], [1.34, 0.65, 13.389], [2.646, 6.921, 10.091], [5.004, 0.978, 7.179], [1.532, 13.761, 7.164], [3.682, 5.365, 2.747]], "Te": [[4.083, 1.533, 10.753], [11.506, 9.734, 1.005], [0.766, 13.395, 2.971], [5.907, 5.572, 11.716], [7.736, 9.981, 13.849], [7.915, 7.349, 0.742], [1.398, 6.376, 3.216], [4.181, 10.941, 8.535], [12.478, 1.523, 4.997], [9.307, 12.494, 10.11], [7.867, 10.216, 9.504], [6.098, 9.897, 11.629], [1.888, 9.123, 3.426], [13.875, 3.94, 4.826], [1.144, 9.181, 0.647], [4.507, 8.386, 4.933], [4.415, 12.001, 0.597], [5.383, 2.444, 0.695], [3.764, 8.496, 13.92], [10.104, 3.651, 9.701], [10.077, 7.418, 11.477], [7.359, 11.4, 5.757], [11.35, 1.588, 10.921]]}}, "run_times": ["a learned potential's quench at 0.5 K/ps in LAMMPS, 4 melts to a run, 4 runs (400 atoms): 4,336 to 6,360 s each on 4 vCPUs (AMD EPYC).", "a learned potential's quench of 6 small cells in LAMMPS (81 atoms): 236 s on 4 vCPUs (AMD EPYC).", "r²SCAN-D3 relaxation, 6 runs (80 to 81 atoms): 302 to 842 s each on 16 vCPUs (AMD EPYC, Intel Xeon).", "r²SCAN-D3 single point, 6 runs (80 to 81 atoms): 10 to 39 s each on 16 vCPUs (AMD EPYC, Intel Xeon).", "HSE06 single point, 6 runs (80 to 81 atoms): 30 to 86 s each on 16 vCPUs (AMD EPYC, Intel Xeon)."]}